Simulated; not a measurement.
{"film": "amorphous In–Ga–Zn oxide (In:Ga:Zn = 2:3:1)", "defect": "one added F", "series": "Added F atoms in amorphous In–Ga–Zn oxide (In:Ga:Zn = 2:3:1), from site to site", "method": "Plane-wave PAW DFT in our DFT code, at the one k-point (¼, ¼, ¼) and at the film's own fixed lattice. r²SCAN found the structures, with the middle of a smooth cutoff at 330 eV in the searches and then at 540 eV. HSE06, DD-PBE0 and HISS are single points at those structures, at 510 eV. DD-PBE0 has 1/ε∞ = 0.282 of exact exchange, by the film's calculated ε∞, and HISS is a double range-separated hybrid. An even number of electrons was relaxed without spin, and then tested for a lower magnetic state in r²SCAN, but not in the hybrids. \"HSE06, relaxed\" is no single point, but has each structure converged again in HSE06. At each charge DFT relaxed starting structures about the site. Where a first round of those gave a form of the wanted sort, with an even number of electrons, a learned potential proposed more. The lowest form of that sort was taken, which needn't be the lowest in the cell. Where hops were searched, it then settled, step by step, into any lower minimum that it reaches with its charge kept, either over less than 0.2 eV or, if that minimum is no hop away, by a way no higher than its lowest hop. The film wasn't annealed about it. Only the ion F⁻ was searched, between the film's atoms or in the place of an O that it pushes out. The first starts lay within about 3.5 Å of the chosen O, and were followed wherever they relaxed to. A hop moves the defect by over 1.5 Å, or changes which anions are bonded to each other. It keeps its charge all the way, and in r²SCAN has a barrier back of at least 0.15 eV. Ways on which the charge leaves for a band weren't aimed at, and don't count. A move of under 2.5 Å counts only if the ion both loses a metal and gains one. Changing places with an O was hardly searched. A hop may only cross the void that it's in, and leaving that can take several times as much, so the lowest doesn't show how mobile it is. A hop's barrier is r²SCAN's highest saddle over the start, with no zero-point energy or correction for images. Where it has several, those within 0.1 eV of that one were tested too, and some lower ones, as where its prefactor is large. Its rate adds the waiting time over any of them that lengthens the wait by a quarter or more in some method. An untested one may still be the slowest. A rate is along that one way, and counts no time in any minimum but the start. A hop's end may fall further. A single hop may be undone, so these aren't the activation energies of diffusion. Climbing-image nudged elastic bands (NEBs) ran towards the likeliest neighbouring minima. A saddle was sought at each hump, and any that converged was relaxed down both sides, until saddles, or NEBs with no hump, joined the two ends, or a few rounds had run. The lowest hops found are given, with each sort of end in turn. Rates are from harmonic transition-state theory with quantum modes and no thermal expansion, times Skodje and Truhlar's tunnelling factor for a parabolic barrier. A prefactor is one saddle's rate divided by exp(−barrier/kT), so it includes the zero-point energy, which the barrier leaves out. Every method's rate has r²SCAN's prefactor, in which any other mode within 15 cm⁻¹ of zero counts as 15. The modes are the whole cell's, at the lower cutoff. Structures and charges are r²SCAN's. A way that was still unjoined after a few rounds of NEBs was dropped, unless those put it under every joined hop, in which case more were run. In, Ga and Zn count as bonded to O, F or N within 2.65, 2.35 and 2.5 Å, and to Cl within 0.35 more. Two anions are bonded within 2.1 Å, or 2.3 with Cl. A metal's count of O leaves out an added O₂. Its bond to O is broken or made if it passes that length by 0.15 Å on both sides.", "film's_making": "The film is modelled by 8 cubic, periodic and stoichiometric cells of 174 atoms, with no surface and no hydrogen of their own. A learned potential cooled each from a melt, at 10 K/ps from 1,900 to 700 K, at no pressure. r²SCAN relaxed the cells to zero pressure, though a cube keeps a shear stress of about 1 GPa, and aged them: it put a vacancy (neutral, and +2) or a proton at each O, or a hydride beside each metal atom, relaxed, undid that and relaxed again, and kept any form that was over 0.04 eV lower with no O–O or metal–metal bond. A wider search can still find lower ones. A sputtered or ALD film isn't made so, and its structure may differ.", "known_errors": "At 14 sites of seven such defects in two compositions, r²SCAN's search was repeated with about twice the starts and paths. Two, of F and Cl in an O's place, found lower starts and hadn't ended. Of the others' 14 lowest barriers, eight stayed within 0.05 eV, and six fell, by 3 to 23%, so a lower hop is often missed. Converged again in cells four times as large, in r²SCAN at the lower cutoff, 13 barriers moved by 0.06 eV (root mean square; 4% of their mean), and one of them by about 20%. Another, which moves 26 atoms, didn't converge there. At the same structures, 94 r²SCAN barriers, none of them O₂'s, differed in VASP by 0.05 eV (root mean square; 4% of their mean), and the oxide ion's by 9%. Against the RPA at the same structures, 131 barriers of F, Cl, N₂ and the oxide ion differed by 8% in r²SCAN, 4% in HSE06, 5% in DD-PBE0 and 14% in HISS (root mean squares, over their mean of 1.3 eV). These defects' prefactors weren't tested, and nor was the harmonic approximation.", "lab_check": "We know of no measured barrier or rate that is surely this defect's, so these values are unchecked.", "cell": {"atoms": "In24 Ga36 Zn12 O102", "side_Å": 13.04, "film's_density_g/cm³": 5.81}, "site": "cell 4, site 146, an O that was chosen at random, apart from its cell's others", "charges": [{"charge": "−1", "start": {"it_is": "a fluoride ion", "its_anions": [{"atom": "F", "its_metals_(and_how_many_O_each_has)": "In at 2.21 Å (5 O), In at 2.23 Å (5 O), In at 2.44 Å (5 O), In at 2.46 Å (5 O)", "Bader_charge_e": -0.81}]}, "search": "21 relaxations at neighbouring places, 30 NEBs and 34 saddles, some of which may be the same", "hops": [{"hop": "F moves to another place", "its_move_Å": 3.03, "its_metals": {"kept": "In2", "lost": "In2", "gained": "none"}, "saddles_on_the_way": 1, "film's_change": {"furthest_move": "F by 3.03 Å", "move_over_0.5_Å": "1 F and 1 O", "bonds_broken": "1 In–O", "bonds_made": "1 In–O"}, "saddle": {"its_unstable_mode_moves_most": "F", "its_anions": [{"atom": "F", "its_metals_(and_how_many_O_each_has)": "In at 2.04 Å (4 O), In at 2.28 Å (5 O)", "Bader_charge_e": -0.78}], "atoms_within_3.5_Å_of_the_moving_F_xyz": "F 0.00 0.00 0.00; In -1.55 1.30 -0.30; In 0.70 0.25 2.16; O -1.10 1.29 1.74; O 1.66 -1.53 0.92; O 1.44 -0.30 -2.00; O -1.06 -2.02 -1.72; Ga -0.09 -0.89 -2.83; Ga 2.69 -1.17 -0.60; In 0.10 -2.79 1.27; O -3.07 -0.19 -0.51; O -1.74 0.17 -2.78; O -0.94 2.59 -1.85", "imaginary_wavenumber_cm⁻¹": 111}, "end": {"it_is": "a fluoride ion", "its_anions": [{"atom": "F", "its_metals_(and_how_many_O_each_has)": "In at 2.13 Å (4 O), In at 2.25 Å (5 O)", "Bader_charge_e": -0.78}]}, "end_over_the_start_eV": {"r²SCAN": 0.07, "HSE06": 0.02, "DD-PBE0": 0.03, "HISS": 0.03, "HSE06, relaxed": 0.02}, "barrier_eV": {"r²SCAN": 0.96, "HSE06": 0.9, "DD-PBE0": 0.9, "HISS": 0.91, "HSE06, relaxed": 0.91}, "barrier's_range_across_methods": {"eV": 0.06, "percent_of_their_mean": 6}, "zero-point_change_eV": 0.01, "rates": {"100 °C": {"prefactor_THz": 6.2, "log10_of_the_rate_per_second": {"r²SCAN": -0.2, "HSE06": 0.6, "DD-PBE0": 0.6, "HISS": 0.5, "HSE06, relaxed": 0.5}, "range_in_decades": 0.8}, "250 °C": {"prefactor_THz": 7.2, "log10_of_the_rate_per_second": {"r²SCAN": 3.6, "HSE06": 4.1, "DD-PBE0": 4.2, "HISS": 4.1, "HSE06, relaxed": 4.1}, "range_in_decades": 0.6}, "400 °C": {"prefactor_THz": 7.6, "log10_of_the_rate_per_second": {"r²SCAN": 5.7, "HSE06": 6.1, "DD-PBE0": 6.1, "HISS": 6.1, "HSE06, relaxed": 6.1}, "range_in_decades": 0.4}}}, {"hop": "F moves to another place", "its_move_Å": 3.88, "its_metals": {"kept": "none", "lost": "In4", "gained": "InGa2"}, "saddles_on_the_way": 3, "film's_change": {"furthest_move": "F by 3.88 Å", "move_over_0.5_Å": "1 F, 5 O and 2 In", "bonds_broken": "6 In–O", "bonds_made": "3 In–O and 1 Ga–O"}, "saddle": {"its_unstable_mode_moves_most": "F", "its_anions": [{"atom": "F", "its_metals_(and_how_many_O_each_has)": "In at 2.04 Å (3 O), In at 2.33 Å (5 O), In at 2.54 Å (5 O)", "Bader_charge_e": -0.79}], "atoms_within_3.5_Å_of_the_moving_F_xyz": "F 0.00 0.00 0.00; In 1.87 0.26 -0.76; In -0.85 -2.01 0.81; O -1.82 -1.41 -0.93; In -2.41 0.76 -0.19; O 0.13 -1.10 2.38; O 2.16 0.90 1.20; O -1.24 2.16 -1.07; O -2.36 -0.49 1.49; O 0.29 -0.42 -2.87; O 1.54 1.94 -1.93; Ga -0.76 -1.94 -2.37; Ga 1.18 1.59 2.68; O 1.07 -2.57 -1.88; Ga -1.43 -0.07 3.09; In -0.19 1.62 -3.07", "imaginary_wavenumber_cm⁻¹": 49}, "end": {"it_is": "a fluoride ion", "its_anions": [{"atom": "F", "its_metals_(and_how_many_O_each_has)": "Ga at 2.01 Å (4 O), Ga at 2.06 Å (4 O), In at 2.53 Å (5 O)", "Bader_charge_e": -0.81}]}, "end_over_the_start_eV": {"r²SCAN": 0.48, "HSE06": 0.31, "DD-PBE0": 0.29, "HISS": 0.2, "HSE06, relaxed": 0.31}, "barrier_eV": {"r²SCAN": 1.25, "HSE06": 1.02, "DD-PBE0": 0.98, "HISS": 0.83, "HSE06, relaxed": 1.02}, "barrier's_range_across_methods": {"eV": 0.41, "percent_of_their_mean": 40}, "zero-point_change_eV": 0.06, "rates": {"100 °C": {"prefactor_THz": 0.81, "log10_of_the_rate_per_second": {"r²SCAN": -4.9, "HSE06": -1.9, "DD-PBE0": -1.3, "HISS": 0.6, "HSE06, relaxed": -1.8}, "range_in_decades": 5.6}, "250 °C": {"prefactor_THz": 1.2, "log10_of_the_rate_per_second": {"r²SCAN": 0.1, "HSE06": 2.2, "DD-PBE0": 2.6, "HISS": 4.0, "HSE06, relaxed": 2.3}, "range_in_decades": 4.0}, "400 °C": {"prefactor_THz": 1.4, "log10_of_the_rate_per_second": {"r²SCAN": 2.8, "HSE06": 4.5, "DD-PBE0": 4.8, "HISS": 5.9, "HSE06, relaxed": 4.5}, "range_in_decades": 3.1}}}], "barriers_of_the_other_hops_that_were_found,_in_r²SCAN_at_the_lower_cutoff_eV": [1.41, 1.68, 1.78, 1.79, 1.82], "notes": ["r²SCAN's search also met a minimum 0.48 eV under the start, with the defect 4.7 Å away and 4 of the atoms moved by over 0.5 Å."]}], "note_on_the_runs": "A run of rough relaxations has up to four, with the time of all and the steps of the longest.", "run_times": ["rough r²SCAN relaxations of a search, in our DFT code, 6 runs (175 atoms): 310 to 838 s each on 4 vCPUs (AMD EPYC, AMD EPYC 9755, Intel Xeon).", "rough r²SCAN bands, with their saddles and descents, in our DFT code, 30 runs (175 atoms): 260 to 5,544 s each on 4 vCPUs (AMD EPYC, AMD EPYC 9755, AMD EPYC 9845, Intel Xeon).", "r²SCAN saddle search and single point, in our DFT code, 2 runs (175 atoms): 381 to 681 s each on 8 vCPUs (Intel Xeon).", "single points in HSE06, DD-PBE0, HISS, with the search for lower states, in our DFT code, 4 runs (175 atoms): 43 to 48 s each on one H100.", "HSE06 saddle search and single point, in our DFT code, 2 runs (175 atoms): 35 to 38 s each on one H100.", "r²SCAN relaxation and single point, in our DFT code, 2 runs (175 atoms): 243 to 496 s each on 8 vCPUs (AMD EPYC 9755, Intel Xeon).", "HSE06 relaxation and single point, in our DFT code, 2 runs (175 atoms): 23 to 26 s each on one H100.", "the whole cell's rough r²SCAN force constants, by finite differences, in our DFT code, 4 runs (175 atoms): 219 to 243 s each on one H100.", "single points in r²SCAN, HSE06, DD-PBE0, HISS, with the search for lower states, in our DFT code, 2 runs (175 atoms): 45 s each on one H100."]}